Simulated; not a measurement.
{"material": "Fm-3m PaN(110) on Fm-3m CrN(100)", "family": "metals on semiconductors and insulators", "design": {"substrate": "CrN", "film": "PaN", "fit": 1}, "method": "One abrupt interface between two stoichiometric slabs in vacuum, at 0 K, with the film strained to the substrate. Indices are on the axes of each space group's standard setting. Each crystal was relaxed beforehand in r²SCAN+rVV10 in VASP. The learned potential PET-MAD ranked its faces and endings, and with D3 chose the arrangement, and but for magnetic metals and some other magnets set the film's thinning and inner displacements and each slab's far face, which DFT holds as they are. r²SCAN+rVV10 in our DFT code (PAW, 480 eV, dipole correction) relaxed up to 6 Å on each side of the interface, and the same atoms of each slab alone, for up to three pairs of endings. The values are those of the pair with the highest work of separation less the cost of its two cuts, which is the potential's less what the bare slabs gain in DFT. Band edges are those of the unstrained bulk crystals in HSE06, plus any spin–orbit shift from r²SCAN in VASP, lined up by the atoms' potentials in each slab's middle, and followed to the interface along any field there.", "check_against_measurements": {"summary": "The barriers were compared with published measurements on 249 pairs, whatever face was measured and with a pair's two barriers related by its measured gap, and were 0.45 eV off for electrons and 0.53 for holes (root mean square), with the largest misses on wide gaps. Their differences between two substrates under one metal beat predicting none, though for electrons only narrowly without the gaps of over 5 eV, but those between two metals on one substrate didn't: they were 0.44 eV off against 0.38, though 70% of those measured at 0.2 eV or more had the right sign. The works were compared with those of 62 pairs, mostly from liquid drops on ceramics or glass and then raised by 28% (the median by which the solid metals' calculated surface energies exceed their liquids' measured surface tensions), and were 0.76 J/m² too high on average, most of all on nitrides, SiC and diamond, and their differences were worse than predicting none (1.04 against 0.54 J/m²). The dipole is unchecked. Where two metals' barriers were calculated to differ by 0.65 eV or more, the measured difference was typically a third of that, so a ranking of metals is the calculation's, and may not hold in real contacts. The 25 electron barriers that were calculated at 0.6 eV or less, with 1.5 eV or more for holes, were 0.5 eV too low on average. About a fifth of the library was added after this comparison: most of its magnets, ordered alloys and semimetals, every crystal of over 24 atoms, and those with Pr, Nd or a noble gas. Eleven electron barriers with those metals, seven of them Cr's, were then 0.77 eV off, or 0.43 without Cr on BN, which was 2.2 eV too low. Three more were stopped unfinished.", "properties": {"electron barrier": {"bar": "missed, with an error in a change of substrate of 0.63 eV, against a bar of 0.40 and 1.31 for predicting no change", "least_change_taken_as_resolved": "0.65 eV"}, "hole barrier": {"bar": "missed, with an error in a change of substrate of 0.80 eV, against a bar of 0.40 and 1.71 for predicting no change", "least_change_taken_as_resolved": "0.8 eV"}}, "failed": {"a barrier's change between two metals on one substrate": "an error of 0.44 eV, against a bar of 0.40 and 0.38 for predicting no change", "work of separation": "an error in a change of 1.04 J/m², against a bar of 0.45 and 0.54 for predicting no change"}}, "known_limit": "Against measurements of liquid metals on crystals with a gap, this method's works of separation did worse than predicting no change. They are those of ideal, clean faces, and can be many times the measured ones, above all on diamond, SiC and nitrides. Our DFT code often warns that a k-mesh, which is shifted off Γ, lacks the crystal's symmetry. For 107 bulk crystals with that warning, the HSE06 gaps were within 0.1 eV of VASP's. Its effect on the slabs is untested.", "warnings": ["Real CrN has another antiferromagnetic order than this one.", "HSE06 can miss a magnet's gap by over 1 eV. It makes those of iron(III)'s and chromium(III)'s oxides too wide, and those of manganese(II)'s compounds too narrow.", "Nothing tests how far the two crystals would react in time, or whether this interface could be grown. Other faces, endings or oxygen contents can give very different values."], "caution": "Some of these results are doubtful; see the notes after them.", "substrate": {"formula": "CrN", "space_group": "Fm-3m", "lattice_lengths_A": [4.15, 4.15, 4.15], "face": "(100)", "cells_in_the_ending": 1, "outer_planes_before_relaxing": "Cr₂N₂, Cr₂N₂ at 2.1 Å", "on_the_relaxed_bare_face": "each element's outermost atom lies at a depth of 0.0 Å for N and 0.1 Å for Cr", "space_group_note": "The group is that without the spins. The cell was relaxed in a magnetic order of lower symmetry.", "hse06_gap_eV": 1.62, "r2scan_rvv10_gap_without_spin_orbit_coupling_eV": 0.29, "spin_orbit_coupling_included": false, "bare_ionisation_energy_eV": 4.9, "bare_electron_affinity_eV": 3.29}, "film": {"formula": "PaN", "space_group": "Fm-3m", "lattice_lengths_A": [4.935, 4.935, 4.935], "face": "(110)", "cells_in_the_ending": 1, "outer_planes_before_relaxing": "PaN, PaN at 1.7 Å", "on_the_relaxed_bare_face": "each element's outermost atom lies at a depth of 0.0 Å for Pa and 0.2 Å for N", "note": "The lattice lengths are the unstrained crystal's, and the bare levels the strained film's.", "bare_work_function_eV": 2.84}, "fit": "3 cells of PaN(110) on 3 of CrN(100), with [1-1-2] along [01-1], in 51.6 Å² and 174 atoms; the film is strained by +4.8% and −4.6% in the plane and −0.7% along its normal", "values": {"electron_barrier_eV": 0.44, "hole_barrier_eV": 1.18, "work_of_separation_J_per_m2": 2.71, "shortest_distance_across_A": 2.26, "interface_dipole_eV": -0.89}, "standard_errors": {"electron_barrier_eV": 0.2, "hole_barrier_eV": 0.2, "interface_dipole_eV": 0.2}, "definitions": {"electron_barrier_eV": "The substrate's conduction edge less the Fermi level.", "hole_barrier_eV": "The Fermi level less the substrate's valence edge.", "work_of_separation_J_per_m2": "The energy to part the interface into two relaxed slabs, with the film still strained.", "shortest_distance_across_A": "The shortest distance between an atom of the substrate and one of the film.", "interface_dipole_eV": "How far joining raises the film's levels against the substrate's, from where a common vacuum level puts them.", "standard_errors": "Rough allowances for tied endings, a field in a slab, charge in r²SCAN's bands or a semimetal's gap on the k-mesh. They aren't statistical, and leave out the method's own error."}, "search": ["the learned potential PET-MAD, with D3's dispersion, relaxed 32 placings, and has a work of separation of 1.87 J/m² for this one", "CrN ends, before relaxing and in one cell of its face, in Cr₂N₂, Cr₂N₂ at 2.1 Å", "PaN ends, before relaxing and in one cell of its face, in PaN, PaN at 1.7 Å", "the potential has no spin, and was given Al in place of Cr", "in the search, magnetic CrN kept its bulk's structure throughout"], "other_endings": [], "bonding": "shortest distance across 2.26 Å (N–Cr, the film's atom first); contacts within 1.17 times their covalent radii and 0.7 Å of both atoms' shortest: N–Cr 3.9 per nm² at 2.26–2.43 Å, Pa–N 7.7 per nm² at 2.31–2.61 Å, Pa–Cr 7.7 per nm² at 2.78–3.01 Å", "magnetism": ["bulk CrN is antiferromagnetic, with 2.8 µB on Cr, which came lowest from 3 collinear starts in VASP's r²SCAN before it was relaxed, by 23 meV for each magnetic atom; longer and non-collinear orders weren't tried, and the real crystal's may differ", "in our DFT code's spheres, which differ from VASP's, its magnetic atoms nearest the interface have 2.2 to 2.4 µB on Cr, against 2.3 µB on Cr at the bare face; inside the slab they have 2.3 to 2.4 µB on Cr", "CrN's cells are counted as magnetic ones, and its slab's moments needn't cancel", "with spins started as in the bulk, the joined cell has −0.5 µB, and its parts 0.0"], "moments_of_the_structures_atoms_bohr_magnetons": [2.42, -0.0, -2.42, 0.0, 2.35, 0.04, -2.35, -0.04, 2.37, -0.0, -2.37, 0.0, 2.36, -0.0, -2.36, 0.0, 2.36, 0.0, -2.36, -0.0, 2.37, 0.0, -2.36, -0.0, 2.37, 0.0, -2.37, 0.0, 2.34, -0.0, -2.36, -0.0, 2.31, -0.0, -2.36, -0.01, 2.33, -0.01, -2.31, -0.02, 2.35, 0.0, -2.27, -0.0, 2.42, -0.0, -2.42, 0.0, 2.35, 0.04, -2.35, -0.04, 2.37, -0.0, -2.37, 0.0, 2.36, -0.0, -2.36, 0.0, 2.36, 0.0, -2.36, -0.0, 2.36, 0.0, -2.36, -0.0, 2.37, -0.0, -2.37, -0.0, 2.37, -0.0, -2.34, -0.0, 2.36, 0.0, -2.31, 0.01, 2.27, 0.02, -2.32, 0.02, 2.36, 0.01, -2.38, -0.02, 2.42, -0.0, -2.42, 0.0, 2.35, 0.04, -2.35, -0.04, 2.37, -0.0, -2.37, 0.0, 2.36, -0.0, -2.36, 0.0, 2.36, 0.0, -2.36, -0.0, 2.37, 0.0, -2.36, -0.0, 2.37, -0.0, -2.37, 0.0, 2.37, -0.0, -2.37, -0.0, 2.36, -0.0, -2.31, 0.01, 2.35, 0.01, -2.32, 0.01, 2.4, -0.0, -2.25, -0.02, -0.01, 0.0, -0.0, 0.0, -0.0, 0.0, -0.0, 0.0, 0.0, 0.0, -0.03, -0.0, -0.19, -0.01, -0.01, 0.0, -0.0, 0.0, -0.01, 0.0, -0.01, 0.0, -0.01, 0.0, -0.02, -0.01, 0.15, 0.04, -0.01, 0.0, -0.0, 0.0, 0.0, 0.0, -0.0, 0.0, -0.0, 0.0, -0.03, 0.01, -0.11, 0.03], "structure": {"cell_A": [[0.0, 5.765, 0.0], [-8.956, 0.0, 0.0], [0.0, 0.0, 48.0]], "symbols": "Cr N Cr N Cr N Cr N Cr N Cr N Cr N Cr N Cr N Cr N Cr N Cr N Cr N Cr N Cr N Cr N Cr N Cr N Cr N Cr N Cr N Cr N Cr N Cr N Cr N Cr N Cr N Cr N Cr N Cr N Cr N Cr N Cr N Cr N Cr N Cr N Cr N Cr N Cr N Cr N Cr N Cr N Cr N Cr N Cr N Cr N Cr N Cr N Cr N Cr N Cr N Cr N Cr N Cr N Cr N Cr N Cr N Cr N Cr N Cr N Cr N Cr N Cr N Cr N Cr N Cr N Pa N Pa N Pa N Pa N Pa N Pa N Pa N Pa N Pa N Pa N Pa N Pa N Pa N Pa N Pa N Pa N Pa N Pa N Pa N Pa N Pa N", "substrate_atoms": 132, "positions_from_the_learned_potential_A": [[-2.99, 1.84, 7.26], [-4.48, 3.28, 7.26], [-2.99, 4.72, 7.26], [-4.48, 0.4, 7.26], [-4.48, 3.38, 9.34], [-2.99, 4.83, 9.34], [-4.48, 0.5, 9.34], [-2.99, 1.94, 9.34], [-2.99, 4.93, 11.41], [-4.48, 0.61, 11.41], [-2.99, 2.05, 11.41], [-4.48, 3.49, 11.41], [-4.48, 0.71, 13.48], [-2.99, 2.15, 13.48], [-4.48, 3.59, 13.48], [-2.99, 5.03, 13.48], [-2.99, 2.26, 15.55], [-4.48, 3.7, 15.55], [-2.99, 5.14, 15.55], [-4.48, 0.82, 15.55], [-4.48, 3.8, 17.62], [-2.99, 5.24, 17.62], [-4.48, 0.92, 17.62], [-2.99, 2.36, 17.62], [-2.99, 5.35, 19.7], [-4.48, 1.02, 19.7], [-2.99, 2.47, 19.7], [-4.48, 3.91, 19.7], [-4.48, 1.13, 21.77], [-2.99, 2.57, 21.77], [-4.48, 4.01, 21.77], [-2.99, 5.45, 21.77], [-2.99, 2.67, 23.84], [-4.48, 4.12, 23.84], [-2.99, 5.56, 23.84], [-4.48, 1.23, 23.84], [-4.48, 4.22, 25.91], [-2.99, 5.66, 25.91], [-4.48, 1.34, 25.91], [-2.99, 2.78, 25.91], [-5.97, -0.0, 27.99], [-4.48, 1.44, 27.99], [-5.97, 2.88, 27.99], [-4.48, 4.32, 27.99], [-0.0, 1.84, 7.26], [-1.49, 3.28, 7.26], [-0.0, 4.72, 7.26], [-1.49, 0.4, 7.26], [-1.49, 3.38, 9.34], [-0.0, 4.83, 9.34], [-1.49, 0.5, 9.34], [-0.0, 1.94, 9.34], [-0.0, 4.93, 11.41], [-1.49, 0.61, 11.41], [-0.0, 2.05, 11.41], [-1.49, 3.49, 11.41], [-1.49, 0.71, 13.48], [-0.0, 2.15, 13.48], [-1.49, 3.59, 13.48], [-0.0, 5.03, 13.48], [-0.0, 2.26, 15.55], [-1.49, 3.7, 15.55], [-0.0, 5.14, 15.55], [-1.49, 0.82, 15.55], [-1.49, 3.8, 17.62], [-0.0, 5.24, 17.62], [-1.49, 0.92, 17.62], [-0.0, 2.36, 17.62], [-0.0, 5.35, 19.7], [-1.49, 1.02, 19.7], [-0.0, 2.47, 19.7], [-1.49, 3.91, 19.7], [-1.49, 1.13, 21.77], [-0.0, 2.57, 21.77], [-1.49, 4.01, 21.77], [-0.0, 5.45, 21.77], [-0.0, 2.67, 23.84], [-1.49, 4.12, 23.84], [0.0, 5.56, 23.84], [-1.49, 1.23, 23.84], [-1.49, 4.22, 25.91], [0.0, 5.66, 25.91], [-1.49, 1.34, 25.91], [-0.0, 2.78, 25.91], [-2.99, -0.0, 27.99], [-1.49, 1.44, 27.99], [-2.99, 2.88, 27.99], [-1.49, 4.32, 27.99], [-5.97, 1.84, 7.26], [-7.46, 3.28, 7.26], [-5.97, 4.72, 7.26], [-7.46, 0.4, 7.26], [-7.46, 3.38, 9.34], [-5.97, 4.83, 9.34], [-7.46, 0.5, 9.34], [-5.97, 1.94, 9.34], [-5.97, 4.93, 11.41], [-7.46, 0.61, 11.41], [-5.97, 2.05, 11.41], [-7.46, 3.49, 11.41], [-7.46, 0.71, 13.48], [-5.97, 2.15, 13.48], [-7.46, 3.59, 13.48], [-5.97, 5.03, 13.48], [-5.97, 2.26, 15.55], [-7.46, 3.7, 15.55], [-5.97, 5.14, 15.55], [-7.46, 0.82, 15.55], [-7.46, 3.8, 17.62], [-5.97, 5.24, 17.62], [-7.46, 0.92, 17.62], [-5.97, 2.36, 17.62], [-5.97, 5.35, 19.7], [-7.46, 1.02, 19.7], [-5.97, 2.47, 19.7], [-7.46, 3.91, 19.7], [-7.46, 1.13, 21.77], [-5.97, 2.57, 21.77], [-7.46, 4.01, 21.77], [-5.97, 5.45, 21.77], [-5.97, 2.67, 23.84], [-7.46, 4.12, 23.84], [-5.97, 5.56, 23.84], [-7.46, 1.23, 23.84], [-7.46, 4.22, 25.91], [-5.97, 5.66, 25.91], [-7.46, 1.34, 25.91], [-5.97, 2.78, 25.91], [0.0, 0.0, 27.99], [-7.46, 1.44, 27.99], [-8.96, 2.88, 27.99], [-7.46, 4.32, 27.99], [-4.47, 3.82, 40.74], [-2.97, 5.74, 40.62], [-4.46, 0.94, 39.18], [-5.97, 4.79, 39.22], [-4.47, 3.82, 37.4], [-2.98, 5.75, 37.32], [-4.47, 0.94, 35.66], [-2.98, 2.86, 35.66], [-4.46, 3.83, 33.93], [-2.98, 5.75, 33.94], [-4.48, 0.98, 32.15], [-5.95, 4.82, 32.19], [-4.45, 3.94, 30.42], [-2.98, 5.74, 30.61], [-7.45, 5.74, 40.74], [-5.96, 1.9, 40.62], [-7.45, 2.86, 39.18], [-8.95, 0.94, 39.22], [-7.45, 5.74, 37.4], [-5.96, 1.91, 37.32], [-7.46, 2.86, 35.66], [-5.96, 4.78, 35.66], [-7.45, 5.74, 33.92], [-5.96, 1.92, 33.96], [-7.45, 2.86, 32.13], [-0.01, 0.93, 32.18], [-7.46, 5.73, 30.52], [-5.85, 2.11, 30.72], [-1.48, 1.9, 40.74], [-8.94, 3.82, 40.62], [-1.48, 4.78, 39.18], [-2.98, 2.87, 39.22], [-1.48, 1.9, 37.4], [-8.95, 3.83, 37.32], [-1.48, 4.78, 35.66], [-8.95, 0.94, 35.66], [-1.49, 1.88, 33.93], [-0.01, 3.82, 33.96], [-1.47, 4.74, 32.15], [-2.98, 2.87, 32.1], [-1.5, 1.8, 30.42], [-0.11, 3.6, 30.7]], "relaxed_positions_A": [[-2.99, 1.84, 7.26], [-4.48, 3.28, 7.26], [-2.99, 4.72, 7.26], [-4.48, 0.4, 7.26], [-4.48, 3.38, 9.34], [-2.99, 4.83, 9.34], [-4.48, 0.5, 9.34], [-2.99, 1.94, 9.34], [-2.99, 4.93, 11.41], [-4.48, 0.61, 11.41], [-2.99, 2.05, 11.41], [-4.48, 3.49, 11.41], [-4.48, 0.71, 13.48], [-2.99, 2.15, 13.48], [-4.48, 3.59, 13.48], [-2.99, 5.03, 13.48], [-2.99, 2.26, 15.55], [-4.48, 3.7, 15.55], [-2.99, 5.14, 15.55], [-4.48, 0.82, 15.55], [-4.48, 3.8, 17.62], [-2.99, 5.24, 17.62], [-4.48, 0.92, 17.62], [-2.99, 2.36, 17.62], [-2.99, 5.35, 19.7], [-4.48, 1.02, 19.7], [-2.99, 2.47, 19.7], [-4.48, 3.91, 19.7], [-4.48, 1.13, 21.77], [-2.99, 2.57, 21.77], [-4.48, 4.01, 21.77], [-2.99, 5.45, 21.77], [-2.99, 2.68, 23.83], [-4.48, 4.11, 23.85], [-2.98, 5.55, 23.84], [-4.48, 1.23, 23.81], [-4.48, 4.2, 25.91], [-2.99, 5.66, 25.93], [-4.49, 1.32, 25.9], [-2.98, 2.78, 25.86], [-5.88, -0.01, 27.91], [-4.45, 1.42, 27.92], [-6.01, 2.71, 28.07], [-4.47, 4.27, 28.02], [0.0, 1.84, 7.26], [-1.49, 3.28, 7.26], [0.0, 4.72, 7.26], [-1.49, 0.4, 7.26], [-1.49, 3.38, 9.34], [0.0, 4.83, 9.34], [-1.49, 0.5, 9.34], [0.0, 1.94, 9.34], [0.0, 4.93, 11.41], [-1.49, 0.61, 11.41], [0.0, 2.05, 11.41], [-1.49, 3.49, 11.41], [-1.49, 0.71, 13.48], [0.0, 2.15, 13.48], [-1.49, 3.59, 13.48], [0.0, 5.03, 13.48], [0.0, 2.26, 15.55], [-1.49, 3.7, 15.55], [0.0, 5.14, 15.55], [-1.49, 0.82, 15.55], [-1.49, 3.8, 17.62], [0.0, 5.24, 17.62], [-1.49, 0.92, 17.62], [0.0, 2.36, 17.62], [0.0, 5.35, 19.7], [-1.49, 1.02, 19.7], [0.0, 2.47, 19.7], [-1.49, 3.91, 19.7], [-1.49, 1.13, 21.77], [0.0, 2.57, 21.77], [-1.49, 4.01, 21.77], [0.0, 5.45, 21.77], [0.0, 2.68, 23.84], [-1.49, 4.11, 23.82], [-0.0, 5.56, 23.84], [-1.49, 1.23, 23.85], [-1.51, 4.21, 25.91], [-0.0, 5.67, 25.87], [-1.48, 1.34, 25.91], [0.01, 2.77, 25.98], [-2.98, -0.0, 28.09], [-1.49, 1.47, 28.03], [-2.99, 2.88, 27.86], [-1.5, 4.34, 27.91], [-5.97, 1.84, 7.26], [-7.46, 3.28, 7.26], [-5.97, 4.72, 7.26], [-7.46, 0.4, 7.26], [-7.46, 3.38, 9.34], [-5.97, 4.83, 9.34], [-7.46, 0.5, 9.34], [-5.97, 1.94, 9.34], [-5.97, 4.93, 11.41], [-7.46, 0.61, 11.41], [-5.97, 2.05, 11.41], [-7.46, 3.49, 11.41], [-7.46, 0.71, 13.48], [-5.97, 2.15, 13.48], [-7.46, 3.59, 13.48], [-5.97, 5.03, 13.48], [-5.97, 2.26, 15.55], [-7.46, 3.7, 15.55], [-5.97, 5.14, 15.55], [-7.46, 0.82, 15.55], [-7.46, 3.8, 17.62], [-5.97, 5.24, 17.62], [-7.46, 0.92, 17.62], [-5.97, 2.36, 17.62], [-5.97, 5.35, 19.7], [-7.46, 1.02, 19.7], [-5.97, 2.47, 19.7], [-7.46, 3.91, 19.7], [-7.46, 1.13, 21.77], [-5.97, 2.57, 21.77], [-7.46, 4.01, 21.77], [-5.97, 5.45, 21.77], [-5.97, 2.66, 23.84], [-7.46, 4.1, 23.85], [-5.97, 5.56, 23.83], [-7.46, 1.24, 23.85], [-7.45, 4.22, 25.93], [-5.96, 5.65, 25.87], [-7.48, 1.32, 25.94], [-5.98, 2.77, 25.98], [-0.07, 0.01, 27.9], [-7.49, 1.38, 28.05], [-8.91, 3.06, 28.03], [-7.43, 4.36, 28.04], [-4.47, 3.84, 40.55], [-2.97, 5.77, 40.44], [-4.47, 0.96, 38.99], [-5.97, 4.81, 39.04], [-4.47, 3.84, 37.21], [-2.98, 5.78, 37.13], [-4.47, 0.96, 35.47], [-2.98, 2.89, 35.47], [-4.47, 3.86, 33.74], [-2.98, 5.77, 33.74], [-4.49, 1.0, 31.99], [-5.99, 4.84, 31.98], [-4.48, 3.96, 30.32], [-2.97, 5.77, 30.35], [-7.46, 5.77, 40.55], [-5.96, 1.92, 40.44], [-7.45, 2.88, 38.99], [-8.95, 0.97, 39.04], [-7.46, 5.77, 37.21], [-5.97, 1.93, 37.13], [-7.46, 2.89, 35.47], [-5.97, 4.81, 35.47], [-7.46, 5.77, 33.73], [-5.96, 1.93, 33.75], [-7.46, 2.89, 32.0], [0.03, 0.94, 31.97], [-7.43, 5.79, 30.22], [-5.95, 2.13, 30.43], [-1.49, 1.92, 40.55], [-8.95, 3.85, 40.44], [-1.48, 4.8, 38.99], [-2.98, 2.89, 39.04], [-1.48, 1.92, 37.21], [-8.95, 3.85, 37.13], [-1.49, 4.81, 35.47], [-8.95, 0.96, 35.47], [-1.49, 1.91, 33.75], [-0.01, 3.84, 33.76], [-1.47, 4.77, 31.99], [-2.97, 2.88, 31.93], [-1.49, 1.83, 30.31], [-0.03, 3.63, 30.43]], "largest_force_eV_per_A": 0.284}, "notes_on_the_results": {"warnings": ["Alone, the slab of CrN has states deep in its gap, as a face that isn't fully reconstructed does. Its bare levels, the dipole and the work may therefore be far from a real surface's, and so may the line-up where the crystals hardly bond.", "The Fermi level has reached r²SCAN's own conduction band, whose carriers hold it back, so the barriers are less sure. The edges are read just behind the relaxed atoms.", "Relaxation hadn't settled in the joined cell (0.28 eV/Å)."]}, "run_times": ["structure search with the learned potential PET-MAD and D3 (174 atoms): 166 s on 16 vCPUs (Intel Xeon).", "r²SCAN+rVV10 potentials and edges of a bulk crystal in our DFT code (4 atoms): 5 s on 16 vCPUs (AMD EPYC).", "HSE06 band edges of a bulk crystal in our DFT code (4 atoms): 26 s on 16 vCPUs (Intel Xeon).", "r²SCAN+rVV10 relaxation of a slab in our DFT code, 4 runs (42 to 174 atoms): 417 to 19,955 s each on 16 vCPUs (Intel Xeon).", "r²SCAN+rVV10 single point of a slab in our DFT code (174 atoms): 10,100 s on 60 vCPUs (Intel Xeon).", "r²SCAN+rVV10 relaxation of a slab in our DFT code (132 atoms): 318 s on 16 vCPUs (AMD EPYC).", "r²SCAN+rVV10 single point of a slab in our DFT code (132 atoms): 114 s on 60 vCPUs (Intel Xeon).", "r²SCAN+rVV10 single point of a slab in our DFT code (42 atoms): 381 s on 16 vCPUs (Intel Xeon)."]}